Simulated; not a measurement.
{"property": "how strain changes a point defect's energies", "host": "zinc-blende GaAs", "formula": "GaAs", "defect": "Nb on a site of Ga", "symbol": "Nb_Ga", "method": "Plane-wave PAW DFT, in a supercell of 256 sites with one k-point away from Γ, Gaussian smearing of 0.01 eV and no symmetry, at 0 K and without vibrations, dispersion or spin–orbit coupling. Each charge starts from its own lowest site, structure and spin, which a search of many sites, rebonded shapes and random moves had found in r²SCAN and HSE06, without strain. HSE06 relaxed the atoms to 0.005 eV/Å without strain, and to 0.01 at each strain of the series. DD-r²SCAN and r²SCAN each moved the atoms again, without strain. Each method has its own lattice and elastic constants, and its cutoff's middle is 390 eV in HSE06, 450 eV in DD-r²SCAN and 450 eV in r²SCAN. DD-r²SCAN is a dielectric-dependent global hybrid on r²SCAN, whose 8.6% of exact exchange is the inverse of r²SCAN's optical permittivity. G₀W₀ gives only the slope of the host's gap, on r²SCAN's orbitals and lattice and among 6×6×6 k-points, and warned that its gap or screening isn't converged. Each relaxed cell was searched for lower electronic states, with an open shell's net spin held. A strained one starts from the unstrained structure and magnetic order, so another form may come lower under strain. Dipoles come from the stress less the perfect supercell's, averaged over the defect's own symmetry. Charged formation energies have Kumagai and Oba's correction, with r²SCAN's static permittivity and its slope in the strain. Their dipoles take the band edge's own slope, in place of the program's estimated offset.", "known_error": "Against measurements, and as a share of their mean size, HSE06 missed the volumes of 12 dopants in Si, Ge, GaAs and diamond by 20% on average, the pressure shifts of 16 levels in Si, Ge, GaAs and InP by 19%, and the traceless dipoles of 6 defects in Si and diamond by 26%, with every clear sign right. Most of those levels' shifts are largely the band's own. No other host was checked, and so no oxide or nitride.", "definitions": "Strain and stress are positive in tension. The conventional cell's a lies along x and its b in the plane of x and y, and tensors are listed as xx, yy, zz, yz, xz and xy. The elastic dipole is minus the formation energy's slope in the strain, with the atoms' chemical potentials fixed. The relaxation volume is that energy's slope in the pressure, where 1 Å³ is 6.24 meV/GPa. It's the crystal's change of volume at a fixed number of sites. An atom's listed neighbours are only its nearest, and may leave out bonds that are over about a tenth longer. A charged defect's values depend on where its electrons go, and have the Fermi level tied to the valence band's top unless they name the conduction band. Where a strain splits either edge, dipoles and slopes take its mean, while the series takes the highest valence state and the lowest conduction one. Under biaxial strain the crystal is a film on the named plane with a free face, and under uniaxial stress a bar along the named direction with free sides, both by linear elasticity. Slopes are for the printed orientation under each equivalent plane or direction. The series takes at each sign the one that lowers the energy most, as if the defect could turn. Each charge is oriented and turned by itself, so the difference of two charges' printed slopes needn't be a level's.", "notes": [], "host_crystal": {"space_group": "F-43m", "a_b_c_Å": {"HSE06": [5.684, 5.684, 5.684], "DD-r²SCAN": [5.658, 5.658, 5.658], "r²SCAN": [5.668, 5.668, 5.668]}, "volume_per_atom_Å3": {"HSE06": 22.95, "DD-r²SCAN": 22.64, "r²SCAN": 22.76}, "bulk_modulus_GPa": {"HSE06": 72, "DD-r²SCAN": 75, "r²SCAN": 72}, "elastic_constants_in_HSE06_GPa": {"C11": 117, "C12": 50, "C44": 60}, "band_gap_eV": {"HSE06": 1.28, "DD-r²SCAN": 1.4, "r²SCAN": 0.96}, "gap_under_pressure_meV_per_GPa": {"HSE06": 117.0, "DD-r²SCAN": 113.9, "r²SCAN": 110.7, "G₀W₀": 123.9}, "dipole_to_add_per_unit_charge_for_the_conduction_band_in_HSE06_eV": [8.4, 8.4, 8.4, 0.0, 0.0, 0.0]}, "states": [{"charge": 1, "net_spin_μB": 1, "structure_in_HSE06": {"point_group_within_0.04_Å": "-42m", "in_words": "One Nb has 4 As at 2.52 Å, and lies on a site of Ga, which in the perfect crystal has 4 neighbours at a mean 2.46 Å. The largest moments, in μB, are 0.84 on Nb.", "nearest_atoms_Å": ["Nb 0.00 0.00 0.00", "As -1.44 -1.44 -1.48", "As 1.44 1.44 -1.48", "As 1.44 -1.44 1.48", "As -1.44 1.44 1.48"]}, "Bader_charges_and_volumes_in_HSE06": "Nb +1.36 e and 18.9 Å³; the perfect host's As -0.82 e and 29.4 Å³; the perfect host's Ga +0.82 e and 16.5 Å³", "elastic_dipole_eV": {"HSE06": [3.5, 3.5, 5.1, 0.0, 0.0, 0.0], "DD-r²SCAN": [3.9, 3.9, 5.5, 0.0, 0.0, 0.0], "r²SCAN": [3.9, 3.9, 5.3, 0.0, 0.0, 0.0]}, "relaxation_volume_Å3": {"HSE06": 9.0, "DD-r²SCAN": 9.5, "r²SCAN": 9.7}, "relaxation_volume_with_the_Fermi_level_at_the_conduction_band_Å3": {"HSE06": 27.7, "DD-r²SCAN": 27.8, "r²SCAN": 27.4}, "slopes_of_the_formation_energy": {"meV_per_%_of_biaxial_strain": {"(0 0 1)": {"HSE06": -27, "DD-r²SCAN": -32, "r²SCAN": -32}, "(0 1 0), (1 0 0)": {"HSE06": -56, "DD-r²SCAN": -61, "r²SCAN": -59}}, "meV_per_%_of_strain_under_uniaxial_stress": {"[1 1 0], [1 -1 0]": {"HSE06": -13, "DD-r²SCAN": -16, "r²SCAN": -16}, "[1 0 -1], [0 1 1], [0 1 -1], [1 0 1]": {"HSE06": -28, "DD-r²SCAN": -30, "r²SCAN": -29}}}}, {"charge": 0, "net_spin_μB": 2, "structure_in_HSE06": {"point_group_within_0.04_Å": "-43m", "in_words": "One Nb has 4 As at 2.54 Å, and lies on a site of Ga, which in the perfect crystal has 4 neighbours at a mean 2.46 Å. The largest moments, in μB, are 1.56 on Nb.", "nearest_atoms_Å": ["Nb 0.00 0.00 0.00", "As -1.47 -1.47 -1.47", "As 1.47 1.47 -1.47", "As 1.47 -1.47 1.47", "As -1.47 1.47 1.47"]}, "Bader_charges_and_volumes_in_HSE06": "Nb +1.24 e and 19.8 Å³", "elastic_dipole_eV": {"HSE06": [3.7, 3.7, 3.7, 0.0, 0.0, 0.0], "DD-r²SCAN": [4.1, 4.1, 4.1, 0.0, 0.0, 0.0], "r²SCAN": [3.9, 3.9, 3.9, 0.0, 0.0, 0.0]}, "relaxation_volume_Å3": {"HSE06": 8.2, "DD-r²SCAN": 8.7, "r²SCAN": 8.5}, "slopes_of_the_formation_energy": {"meV_per_%_of_biaxial_strain": {"(0 0 1), (0 1 0), (1 0 0)": {"HSE06": -42, "DD-r²SCAN": -47, "r²SCAN": -44}}, "meV_per_%_of_strain_under_uniaxial_stress": {"[1 1 0], [1 -1 0], [1 0 -1], [0 1 1], [0 1 -1], [1 0 1]": {"HSE06": -21, "DD-r²SCAN": -23, "r²SCAN": -22}}}}], "levels": [{"transition": "(+1/0)", "above_the_valence_band_eV": {"HSE06": 0.27, "DD-r²SCAN": 0.25, "r²SCAN": 0.13}, "growth_of_its_distance_from_the_valence_band_meV_per_GPa": {"HSE06": -5, "DD-r²SCAN": -5, "r²SCAN": -7}, "growth_of_its_distance_from_the_conduction_band_meV_per_GPa": {"HSE06": 122, "DD-r²SCAN": 119, "r²SCAN": 118}}], "agreement_of_the_methods": "Each of the defect's volumes and slopes has 3 methods. Of the 11 that aren't close to zero, they agree on every sign, and their range is a median 8% of the largest size. They agree on the order of the charges' volumes.", "series_in_HSE06": {"hydrostatic_pressure": {"volume_change_%": [-1.5, 0.0, 1.5], "pressure_GPa": [1.12, 0.0, -1.04], "band_gap_eV": [1.413, 1.285, 1.158], "charge_+1": {"change_in_formation_energy_meV": [61, 0, -58], "the_same_at_the_conduction_band_meV": [190, 0, -184], "mean_distance_from_Nb_to_its_4_nearest_As_Å": [2.508, 2.516, 2.525]}, "charge_0": {"change_in_formation_energy_meV": [57, 0, -54], "mean_distance_from_Nb_to_its_4_nearest_As_Å": [2.533, 2.543, 2.552]}, "(+1/0)_above_the_valence_band_eV": [0.266, 0.27, 0.274]}, "biaxial_strain_on_(0 0 1)_unless_another_is_named": {"strain_%": [-2.0, -1.0, 0.0, 1.0, 2.0], "stress_GPa": [-2.67, -1.29, 0.0, 1.2, 2.32], "volume_change_per_unit_strain": 1.15, "band_gap_eV": [1.392, 1.342, 1.285, 1.114, 0.947], "rise_of_the_valence_top_beyond_its_mean_slope_meV": [82, 39, 0, 72, 141], "what_spin–orbit_coupling_would_add_to_that_rise_meV": [1, 1, 0, -29, -48], "charge_+1": {"plane": ["(0 0 1)", "(0 0 1)", null, "(0 1 0)", "(0 1 0)"], "change_in_formation_energy_meV": [116, 61, 0, 11, 12], "the_same_at_the_conduction_band_meV": [223, 118, 0, -160, -325], "mean_distance_from_Nb_to_its_4_nearest_As_Å": [2.505, 2.51, 2.516, 2.523, 2.53]}, "charge_0": {"change_in_formation_energy_meV": [76, 40, 0, -44, -90], "mean_distance_from_Nb_to_its_4_nearest_As_Å": [2.528, 2.535, 2.543, 2.55, 2.558]}, "(+1/0)_above_the_valence_band_eV": [0.23, 0.25, 0.27, 0.215, 0.167]}, "uniaxial_stress_along_[1 1 0]_unless_another_is_named": {"strain_%": [-1.0, 0.0, 1.0], "stress_GPa": [-1.25, 0.0, 1.19], "volume_change_per_unit_strain": 0.56, "band_gap_eV": [1.27, 1.285, 1.2], "rise_of_the_valence_top_beyond_its_mean_slope_meV": [59, 0, 34], "what_spin–orbit_coupling_would_add_to_that_rise_meV": [-24, 0, -7], "charge_+1": {"direction": ["[1 1 0]", null, "[1 0 -1]"], "change_in_formation_energy_meV": [69, 0, 4], "the_same_at_the_conduction_band_meV": [54, 0, -80], "mean_distance_from_Nb_to_its_4_nearest_As_Å": [2.514, 2.516, 2.52]}, "charge_0": {"change_in_formation_energy_meV": [19, 0, -22], "mean_distance_from_Nb_to_its_4_nearest_As_Å": [2.539, 2.543, 2.546]}, "(+1/0)_above_the_valence_band_eV": [0.221, 0.27, 0.244]}}, "run_times": ["HSE06 relaxation and search for lower states of the perfect supercell, in the DFT code (256 atoms): 90 s on one H200.", "HSE06 relaxation and search for lower states, in the DFT code, 2 runs (256 atoms): 98 to 352 s each on one H100.", "HSE06 relaxations and searches for lower states under strain of the perfect supercell, in the DFT code, 5 runs (256 atoms): 169 to 315 s each on one H200.", "HSE06 relaxations and searches for lower states under strain, in the DFT code, 2 runs (256 atoms): 716 to 1,874 s each on one H100.", "DD-r²SCAN relaxation and search for lower states of the perfect supercell, in the DFT code (256 atoms): 122 s on one H200.", "DD-r²SCAN relaxation and search for lower states, in the DFT code, 2 runs (256 atoms): 121 to 350 s each on one H100.", "r²SCAN relaxation and search for lower states of the perfect supercell, in the DFT code (256 atoms): 281 s on 32 vCPUs (AMD EPYC).", "r²SCAN relaxation and search for lower states, in the DFT code, 2 runs (256 atoms): 849 to 2,110 s each on 32 vCPUs (AMD EPYC 9755, Intel Xeon 6975P-C)."]}